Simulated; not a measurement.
{"property": "how strain changes a point defect's energies", "host": "bixbyite In2O3", "formula": "In2O3", "defect": "Hf on a site of In paired with a vacancy of In", "symbol": "Hf_In–v_In", "method": "Plane-wave PAW DFT, in a supercell of 160 sites with one k-point away from Γ, Gaussian smearing of 0.01 eV and no symmetry, at 0 K and without vibrations, dispersion or spin–orbit coupling. Each charge starts from its own lowest site, structure and spin, which a search of many sites, rebonded shapes and random moves had found in r²SCAN and HSE06, without strain and with an older build. HSE06 relaxed the atoms to 0.005 eV/Å without strain, and to 0.01 at each strain of the series. DD-r²SCAN and r²SCAN each moved the atoms again, without strain. Each method has its own lattice and elastic constants, and its cutoff's middle is 510 eV in HSE06, 570 eV in DD-r²SCAN and 570 eV in r²SCAN. DD-r²SCAN is a dielectric-dependent global hybrid on r²SCAN, whose 23.2% of exact exchange is the inverse of r²SCAN's optical permittivity. Each relaxed cell was searched for lower electronic states. A strained one starts from the unstrained structure and magnetic order, so another form may come lower under strain. Dipoles come from the stress less the perfect supercell's, averaged over the defect's own symmetry. Charged formation energies have Kumagai and Oba's correction, with r²SCAN's static permittivity and its slope in the strain. Their dipoles take the band edge's own slope, in place of the program's estimated offset.", "known_error": "Against measurements, and as a share of their mean size, HSE06 missed the volumes of 12 dopants in Si, Ge, GaAs and diamond by 20% on average, the pressure shifts of 16 levels in Si, Ge, GaAs and InP by 19%, and the traceless dipoles of 6 defects in Si and diamond by 26%, with every clear sign right. Most of those levels' shifts are largely the band's own. No other host was checked, and so no oxide or nitride.", "definitions": "Strain and stress are positive in tension. The conventional cell's a lies along x and its b in the plane of x and y, and tensors are listed as xx, yy, zz, yz, xz and xy. The elastic dipole is minus the formation energy's slope in the strain, with the atoms' chemical potentials fixed. The relaxation volume is that energy's slope in the pressure, where 1 Å³ is 6.24 meV/GPa. It's the crystal's change of volume at a fixed number of sites. An atom's listed neighbours are only its nearest, and may leave out bonds that are over about a tenth longer. So these volumes and the series leave out the new site that a vacancy's atom may take elsewhere, which its formation volume and enthalpy would include. A charged defect's values depend on where its electrons go, and have the Fermi level tied to the valence band's top unless they name the conduction band. Where a strain splits either edge, dipoles and slopes take its mean, while the series takes the highest valence state and the lowest conduction one. Under biaxial strain the crystal is a film on the named plane with a free face, and under uniaxial stress a bar along the named direction with free sides, both by linear elasticity. Slopes are for the printed orientation under each equivalent plane or direction. The series takes at each sign the one that lowers the energy most, as if the defect could turn. The values hold only for the printed form and its copies under the host's symmetry. Any form on an unlike site or along an unlike bond wasn't strained, though it can lie close in energy and have slopes of the other sign.", "notes": ["By the search it can also take the charge +1 and +2, at which it wasn't strained."], "host_crystal": {"space_group": "Ia-3", "a_b_c_Å": {"HSE06": [10.139, 10.139, 10.139], "DD-r²SCAN": [10.079, 10.079, 10.079], "r²SCAN": [10.157, 10.157, 10.157]}, "volume_per_atom_Å3": {"HSE06": 13.03, "DD-r²SCAN": 12.8, "r²SCAN": 13.1}, "bulk_modulus_GPa": {"HSE06": 171, "DD-r²SCAN": 186, "r²SCAN": 169}, "elastic_constants_in_HSE06_GPa": {"C11": 260, "C12": 127, "C44": 67}, "band_gap_eV": {"HSE06": 2.64, "DD-r²SCAN": 3.67, "r²SCAN": 1.67}, "gap_under_pressure_meV_per_GPa": {"HSE06": 37.1, "DD-r²SCAN": 35.6, "r²SCAN": 33.7}, "dipole_to_add_per_unit_charge_for_the_conduction_band_in_HSE06_eV": [6.3, 6.3, 6.3, 0.0, 0.0, 0.0]}, "states": [{"charge": -2, "net_spin_μB": 0, "structure_in_HSE06": {"point_group_within_0.1_Å": "1", "in_words": "One Hf has 6 O at 1.97 to 2.24 Å, and lies on a site of In, which in the perfect crystal has 6 neighbours at a mean 2.19 Å. A site of In, which in the perfect crystal has 6 neighbours at a mean 2.18 Å, is empty, with 6 O at 2.44 to 2.52 Å from its middle. The host's other largest moves are O by 0.37 Å and O by 0.36 Å.", "nearest_atoms_Å": ["Hf 0.02 -1.09 -1.24", "O -1.42 -0.59 0.02", "O 1.57 -0.16 -0.28", "O 0.84 -2.69 -0.23", "O -0.91 -2.61 -2.40", "O 1.26 -0.38 -2.89", "O -1.39 0.11 -2.51", "O -1.16 2.53 -0.35", "O 1.15 -0.38 2.84", "O -1.62 2.25 2.71", "O 1.46 2.69 2.40"]}, "Bader_charges_and_volumes_in_HSE06": "Hf +2.73 e and 10.5 Å³; the perfect host's In +1.97 e and 12.1 Å³; the perfect host's O -1.32 e and 13.6 Å³", "elastic_dipole_eV": {"HSE06": [4.5, 5.9, 6.2, -1.5, -1.4, 2.0], "DD-r²SCAN": [4.8, 6.2, 6.4, -1.9, -1.8, 2.3], "r²SCAN": [2.9, 4.4, 4.7, -1.7, -1.6, 2.1]}, "relaxation_volume_Å3": {"HSE06": 5.2, "DD-r²SCAN": 5.0, "r²SCAN": 3.8}, "relaxation_volume_with_the_Fermi_level_at_the_conduction_band_Å3": {"HSE06": -6.7, "DD-r²SCAN": -6.4, "r²SCAN": -7.0}, "slopes_of_the_formation_energy": {"meV_per_%_of_biaxial_strain": {"(0 0 1)": {"HSE06": -44, "DD-r²SCAN": -45, "r²SCAN": -27}, "(0 1 0)": {"HSE06": -49, "DD-r²SCAN": -50, "r²SCAN": -32}, "(1 0 0)": {"HSE06": -77, "DD-r²SCAN": -77, "r²SCAN": -63}}, "meV_per_%_of_strain_under_uniaxial_stress": {"[1 1 0]": {"HSE06": -41, "DD-r²SCAN": -46, "r²SCAN": -37}, "[1 -1 0]": {"HSE06": 11, "DD-r²SCAN": 15, "r²SCAN": 19}, "[1 0 -1]": {"HSE06": -36, "DD-r²SCAN": -41, "r²SCAN": -32}, "[1 0 1]": {"HSE06": 3, "DD-r²SCAN": 7, "r²SCAN": 10}, "[0 1 -1]": {"HSE06": -45, "DD-r²SCAN": -51, "r²SCAN": -44}, "[0 1 1]": {"HSE06": -7, "DD-r²SCAN": -2, "r²SCAN": 2}}}}], "agreement_of_the_methods": "Each of the defect's volumes and slopes has 3 methods. Of the 10 that aren't close to zero, they agree on every sign, and their range is a median 24% of the largest size.", "series_in_HSE06": {"hydrostatic_pressure": {"volume_change_%": [-1.5, 0.0, 1.5], "pressure_GPa": [2.66, 0.0, -2.47], "band_gap_eV": [2.734, 2.637, 2.543], "charge_-2": {"change_in_formation_energy_meV": [76, 0, -90], "mean_distance_from_Hf_to_its_5_nearest_O_Å": [2.073, 2.081, 2.088], "mean_distance_from_an_empty_site_of_In_to_its_neighbours_Å": [2.442, 2.475, 2.505]}}, "biaxial_strain_on_(0 0 1)_unless_another_is_named": {"strain_%": [-2.0, -1.0, 0.0, 1.0, 2.0], "stress_GPa": [-5.54, -2.7, 0.0, 2.56, 4.99], "volume_change_per_unit_strain": 1.02, "band_gap_eV": [2.72, 2.685, 2.637, 2.558, 2.467], "rise_of_the_valence_top_beyond_its_mean_slope_meV": [38, 15, 0, 13, 33], "charge_-2": {"plane": ["(0 0 1)", "(0 0 1)", null, "(1 0 0)", "(1 0 0)"], "change_in_formation_energy_meV": [-46, -1, 0, -118, -276], "mean_distance_from_Hf_to_its_5_nearest_O_Å": [2.066, 2.074, 2.081, 2.084, 2.087], "mean_distance_from_an_empty_site_of_In_to_its_neighbours_Å": [2.435, 2.454, 2.475, 2.498, 2.522]}}, "uniaxial_stress_along_[1 1 0]_unless_another_is_named": {"strain_%": [-1.0, 0.0, 1.0], "stress_GPa": [-1.81, 0.0, 1.74], "volume_change_per_unit_strain": 0.35, "band_gap_eV": [2.654, 2.637, 2.612], "rise_of_the_valence_top_beyond_its_mean_slope_meV": [5, 0, 3], "charge_-2": {"direction": ["[1 -1 0]", null, "[0 1 -1]"], "change_in_formation_energy_meV": [-27, 0, -56], "mean_distance_from_Hf_to_its_5_nearest_O_Å": [2.079, 2.081, 2.083], "mean_distance_from_an_empty_site_of_In_to_its_neighbours_Å": [2.468, 2.475, 2.482]}}}, "run_times": ["HSE06 relaxation and search for lower states of the perfect supercell, in the DFT code (160 atoms): 33 s on one H200.", "HSE06 relaxation and search for lower states, in the DFT code (159 atoms): 34 s on one H100.", "HSE06 relaxations and searches for lower states under strain of the perfect supercell, in the DFT code (160 atoms): 53 s on one H100.", "HSE06 relaxations and searches for lower states under strain of the perfect supercell, in the DFT code, 4 runs (160 atoms): 51 to 116 s each on one H200.", "HSE06 relaxations and searches for lower states under strain, in the DFT code (159 atoms): 220 s on one H100.", "DD-r²SCAN relaxation and search for lower states of the perfect supercell, in the DFT code (160 atoms): 50 s on one H100.", "DD-r²SCAN relaxation and search for lower states, in the DFT code (159 atoms): 46 s on one H100.", "r²SCAN relaxation and search for lower states of the perfect supercell, in the DFT code (160 atoms): 91 s on 16 vCPUs (AMD EPYC).", "r²SCAN relaxation and search for lower states, in the DFT code (159 atoms): 195 s on 16 vCPUs (AMD EPYC 9755)."]}